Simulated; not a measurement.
{"series": "Ordered monolayers: R = dodecyl; diamond(111), with one H on each top C atom; 5.21 molecules per nm²", "what_changes": "the head", "about": "These values are gathered from the members' own records, and the series may have further members that aren't given here. A pair of members is compared in the methods that have both. The methods disagree on it if two put it in opposite orders, each by more than any stated margin, and it's otherwise too close to tell if one is within that margin. Signs are counted likewise. A percentage is null where the mean size is within the margin. Agreement between methods doesn't show that they're right.", "quantities": [{"quantity": "the energy of the equation, per molecule, in eV", "methods_and_checks": ["Plane-wave PAW DFT in VASP 6.6.1, at 0 K with no vibrations. rev-vdW-DF2 relaxed the structures, and r²SCAN+rVV10, optB88-vdW and BEEF-vdW are single points on those. These calculations missed our marks against measured monolayers, as their changes of work function are off by 69 to 87%, mostly too negative, and their energies are unchecked. A second, harder search of 55 random layers found a packing over 0.1 eV lower for 3 of them, by up to 0.3 eV (16%). It moved their changes of work function, which depend strongly on the packing, by about 0.14 eV (12%) on average, and by up to 1.6 eV."], "members": [{"member": "C–H* + R–CH=CH₂ → C–CH₂CH₂R*", "rev-vdW-DF2": -1.29, "r²SCAN+rVV10": -1.38, "optB88-vdW": -1.71, "BEEF-vdW": -0.7}, {"member": "C–H* + R–C≡CH → C–CH=CHR*", "rev-vdW-DF2": -2.17, "r²SCAN+rVV10": -2.25, "optB88-vdW": -2.57, "BEEF-vdW": -1.61}], "agreement": {"margin": 0.1, "all methods": {"on_each_member's_sign": {"agree": 2, "disagree": 0}, "on_each_pair's_order": {"agree": 1, "disagree": 0}}, "r²SCAN+rVV10 against rev-vdW-DF2": {"on_each_member's_sign": {"agree": 2, "disagree": 0}, "on_each_pair's_order": {"agree": 1, "disagree": 0}, "mean_difference": -0.085, "mean_absolute_difference_as_percent_of_the_mean_size": 4.9, "mean_absolute_difference_in_changes_between_members_as_percent_of_their_mean_size": 1.1}, "optB88-vdW against rev-vdW-DF2": {"on_each_member's_sign": {"agree": 2, "disagree": 0}, "on_each_pair's_order": {"agree": 1, "disagree": 0}, "mean_difference": -0.41, "mean_absolute_difference_as_percent_of_the_mean_size": 23.7, "mean_absolute_difference_in_changes_between_members_as_percent_of_their_mean_size": 2.3}, "BEEF-vdW against rev-vdW-DF2": {"on_each_member's_sign": {"agree": 2, "disagree": 0}, "on_each_pair's_order": {"agree": 1, "disagree": 0}, "mean_difference": 0.575, "mean_absolute_difference_as_percent_of_the_mean_size": 33.2, "mean_absolute_difference_in_changes_between_members_as_percent_of_their_mean_size": 3.4}}}, {"quantity": "the change of work function, in eV", "methods_and_checks": ["Plane-wave PAW DFT in VASP 6.6.1, at 0 K with no vibrations. rev-vdW-DF2 relaxed the structures, and r²SCAN+rVV10, optB88-vdW and BEEF-vdW are single points on those. These calculations missed our marks against measured monolayers, as their changes of work function are off by 69 to 87%, mostly too negative, and their energies are unchecked. A second, harder search of 55 random layers found a packing over 0.1 eV lower for 3 of them, by up to 0.3 eV (16%). It moved their changes of work function, which depend strongly on the packing, by about 0.14 eV (12%) on average, and by up to 1.6 eV."], "members": [{"member": "C–H* + R–CH=CH₂ → C–CH₂CH₂R*", "rev-vdW-DF2": -0.46, "r²SCAN+rVV10": -0.41, "optB88-vdW": -0.43, "BEEF-vdW": -0.43}, {"member": "C–H* + R–C≡CH → C–CH=CHR*", "rev-vdW-DF2": -0.42, "r²SCAN+rVV10": -0.37, "optB88-vdW": -0.39, "BEEF-vdW": -0.39}], "agreement": {"margin": 0.3, "all methods": {"on_each_member's_sign": {"agree": 2, "disagree": 0}, "on_each_pair's_order": {"agree": 0, "disagree": 0, "too_close_to_tell": 1}}, "r²SCAN+rVV10 against rev-vdW-DF2": {"on_each_member's_sign": {"agree": 2, "disagree": 0}, "on_each_pair's_order": {"agree": 0, "disagree": 0, "too_close_to_tell": 1}, "mean_difference": 0.05, "mean_absolute_difference_as_percent_of_the_mean_size": 11.4, "mean_absolute_difference_in_changes_between_members_as_percent_of_their_mean_size": null}, "optB88-vdW against rev-vdW-DF2": {"on_each_member's_sign": {"agree": 2, "disagree": 0}, "on_each_pair's_order": {"agree": 0, "disagree": 0, "too_close_to_tell": 1}, "mean_difference": 0.03, "mean_absolute_difference_as_percent_of_the_mean_size": 6.8, "mean_absolute_difference_in_changes_between_members_as_percent_of_their_mean_size": null}, "BEEF-vdW against rev-vdW-DF2": {"on_each_member's_sign": {"agree": 2, "disagree": 0}, "on_each_pair's_order": {"agree": 0, "disagree": 0, "too_close_to_tell": 1}, "mean_difference": 0.03, "mean_absolute_difference_as_percent_of_the_mean_size": 6.8, "mean_absolute_difference_in_changes_between_members_as_percent_of_their_mean_size": null}}}]}